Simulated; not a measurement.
{"material": "Pna2₁ BeSiN₂(010) on Pm-3m Ca₃BiN(110)", "family": "junctions of semiconductors and insulators", "design": {"substrate": "Ca3BiN", "film": "BeSiN2", "fit": 1}, "method": "One abrupt interface between two stoichiometric slabs in vacuum, at 0 K, with the film strained to the substrate. Indices are on the axes of each space group's standard setting. Each crystal was relaxed beforehand in r²SCAN+rVV10 in VASP. The learned potential PET-MAD ranked its faces and endings, and with D3 chose the arrangement, and but for magnetic metals and some other magnets set the film's thinning and inner displacements and each slab's far face, which DFT holds as they are. r²SCAN+rVV10 in our DFT code (PAW, 480 eV, dipole correction) relaxed up to 6 Å on each side of the interface, and the same atoms of each slab alone, for up to three pairs of endings. The values are those of the pair with the highest work of separation less the cost of its two cuts, which is the potential's less what the bare slabs gain in DFT. Band edges are those of the unstrained bulk crystals in HSE06, plus any spin–orbit shift, lined up by the atoms' potentials in each slab's middle, and followed to the interface along any field there. The spin–orbit shifts of Ca₃BiN are HSE06's own, on that build. They're how far the whole zone's edges move, against the mean potential, when the coupling is turned on.", "check_against_measurements": {"summary": "The valence offsets were compared with published measurements on 103 pairs, whatever face was measured, and the conduction offsets on 40, many of them derived from measured gaps. They were 0.91 and 0.93 eV off (root mean square). Half of the valence offsets were within 0.38 eV, but 19 missed by over 1 eV, and the worst by 3.9 eV. Sorted afterwards, those with a face that is said to be made neutral by a partly filled plane, or with a warning of a field, did no better than predicting no change, and those with a gap of over 6 eV were about 1.2 eV off. The work and the dipole are unchecked. About a fifth of the library was added after this comparison: most of its magnets, ordered alloys and semimetals, every crystal of over 24 atoms, and those with Pr, Nd or a noble gas.", "properties": {"valence offset": {"bar": "missed, with a mean error in a change of 0.92 eV, against a bar of 0.35 and 1.76 for predicting no change", "least_change_taken_as_resolved": "0.95 eV"}, "conduction offset": {"bar": "missed, with a mean error in a change of 0.70 eV, against a bar of 0.35 and 1.42 for predicting no change", "least_change_taken_as_resolved": "0.95 eV"}}}, "warnings": ["Nothing tests how far the two crystals would react in time, or whether this interface could be grown. Other faces, endings or oxygen contents can give very different values."], "caution": "Some of these results are doubtful; see the notes after them.", "substrate": {"formula": "Ca3BiN", "space_group": "Pm-3m", "lattice_lengths_A": [4.877, 4.877, 4.877], "face": "(110)", "cells_in_the_ending": 1, "outer_planes_before_relaxing": "Ca, CaBiN at 1.7 Å (the cut goes through a plane of Ca₂, and leaves it partly filled, with Ca)", "on_the_relaxed_bare_face": "each element's outermost atom lies at a depth of 0.0 Å for Ca, 1.3 Å for Bi and 1.4 Å for N", "hse06_gap_eV": 0.6, "r2scan_rvv10_gap_without_spin_orbit_coupling_eV": 0.7, "spin_orbit_coupling_included": true, "bare_ionisation_energy_eV": 1.71, "bare_electron_affinity_eV": 1.11}, "film": {"formula": "BeSiN2", "space_group": "Pna2_1", "lattice_lengths_A": [4.969, 5.739, 4.672], "face": "(010)", "cells_in_the_ending": 1, "outer_planes_before_relaxing": "BeSiN₂, BeSiN₂ at 1.5 Å, BeSiN₂ at 2.9 Å", "on_the_relaxed_bare_face": "each element's outermost atom lies at a depth of 0.0 Å for N, 0.2 Å for Si and 0.2 Å for Be", "note": "The lattice lengths are the unstrained crystal's, and the bare levels the strained film's.", "hse06_gap_eV": 6.5, "r2scan_rvv10_gap_without_spin_orbit_coupling_eV": 5.76, "spin_orbit_coupling_included": false, "bare_ionisation_energy_eV": 7.55, "bare_electron_affinity_eV": 1.05}, "fit": "3 cells of BeSiN₂(010) on 2 of Ca₃BiN(110), with [100] along [001], in 67.3 Å² and 214 atoms; the film is strained by −1.6% and −1.9% in the plane and +0.9% along its normal", "values": {"valence_offset_eV": -3.63, "conduction_offset_eV": 2.26, "work_of_separation_J_per_m2": 0.89, "shortest_distance_across_A": 2.42, "interface_dipole_eV": 2.21, "alignment": "straddling (type I), with the lower conduction edge in Ca₃BiN and the higher valence edge in Ca₃BiN"}, "standard_errors": {"work_of_separation_J_per_m2": 0.05, "valence_offset_eV": 0.1, "conduction_offset_eV": 0.1, "interface_dipole_eV": 0.05, "shortest_distance_across_A": 0.02}, "definitions": {"valence_offset_eV": "The film's valence edge less the substrate's.", "conduction_offset_eV": "The film's conduction edge less the substrate's.", "work_of_separation_J_per_m2": "The energy to part the interface into two relaxed slabs, with the film still strained.", "shortest_distance_across_A": "The shortest distance between an atom of the substrate and one of the film.", "interface_dipole_eV": "How far joining raises the film's levels against the substrate's, from where a common vacuum level puts them.", "standard_errors": "Rough allowances for tied endings, a field in a slab, charge in r²SCAN's bands or a semimetal's gap on the k-mesh. They aren't statistical, and leave out the method's own error."}, "search": ["the learned potential PET-MAD, with D3's dispersion, relaxed 32 placings of 2 pairs of endings, and has a work of separation of 1.08 J/m² for this one", "Ca₃BiN ends, before relaxing and in one cell of its face, in Ca, CaBiN at 1.7 Å (the cut goes through a plane of Ca₂, and leaves it partly filled, with Ca)", "BeSiN₂ ends, before relaxing and in one cell of its face, in BeSiN₂, BeSiN₂ at 1.5 Å, BeSiN₂ at 2.9 Å"], "other_endings": ["in the same DFT with BeSiN₂ ending in another arrangement of the same planes, which ranks 0.04 J/m² behind: valence offset −3.83 eV, conduction offset +2.07 eV, dipole +2.11 eV and work of separation 0.80 J/m², with a bare ionisation energy of 7.65 eV for BeSiN₂ and N–Ca nearest across (its joined cell's furthest atom, of Ca, moved 0.50 Å; less sure, for next to no gap in the joined cell)", "another pair of endings ties with the first, in this ranking or in the potential's alone, so its values could have come first"], "bonding": "shortest distance across 2.42 Å (N–Ca, the film's atom first); contacts within 1.17 times their covalent radii and 0.7 Å of both atoms' shortest: N–Ca 5.9 per nm² at 2.42–2.67 Å, Be–Ca 3.0 per nm² at 2.67–3.13 Å, Si–Bi 1.5 per nm² at 2.94 Å, Si–Ca 3.0 per nm² at 2.98–3.22 Å", "structure": {"cell_A": [[4.877, 0.0, 0.0], [0.0, 13.794, 0.0], [0.0, 0.0, 56.0]], "symbols": "Ca Ca Bi N Ca Ca Ca Bi N Ca Ca Ca Bi N Ca Ca Ca Bi N Ca Ca Ca Bi N Ca Ca Ca Bi N Ca Ca Ca Bi N Ca Ca Ca Bi N Ca Ca Ca Bi N Ca Ca Ca Bi N Ca Ca Ca Bi N Ca Ca Ca Bi N Ca Ca Ca Bi N Ca Ca Ca Bi N Ca N Si Be N N Be Si N N Si Be N N Be Si N N Si Be N N Be Si N N Si Be N N Be Si N N Si Be N N Be Si N N Si Be N N Be Si N N Si Be N N Be Si N N Si Be N N Be Si N N Si Be N N Be Si N N Si Be N N Be Si N N Si Be N N Be Si N N Si Be N N Be Si N N Si Be N N Be Si N N Si Be N N Be Si N N Si Be N N Be Si N N Si Be N N Be Si N N Si Be N N Be Si N N Si Be N N Be Si N", "substrate_atoms": 70, "positions_from_the_learned_potential_A": [[2.44, 5.34, 7.47], [0.0, 3.28, 8.79], [4.87, 13.71, 8.83], [2.43, 3.6, 8.83], [2.44, 1.62, 10.36], [2.44, 5.09, 10.66], [0.0, 0.01, 12.25], [4.87, 3.4, 12.26], [2.44, 0.01, 12.26], [2.44, 5.17, 13.96], [2.44, 1.72, 13.96], [0.0, 3.45, 15.68], [0.0, 0.0, 15.68], [2.44, 3.45, 15.68], [2.44, 1.72, 17.4], [2.44, 5.17, 17.4], [0.0, 0.0, 19.13], [0.0, 3.45, 19.13], [2.44, 0.0, 19.13], [2.44, 5.17, 20.85], [2.44, 1.72, 20.85], [0.0, 3.45, 22.58], [0.0, 0.0, 22.58], [2.44, 3.45, 22.58], [2.44, 1.72, 24.3], [2.44, 5.17, 24.3], [0.02, 0.05, 26.03], [4.87, 3.37, 25.95], [2.46, 0.0, 26.02], [2.43, 5.03, 27.61], [2.48, 1.72, 27.98], [0.1, 3.15, 30.03], [0.06, 13.72, 29.52], [2.43, 3.57, 29.44], [2.44, 5.45, 30.72], [2.44, 12.23, 7.47], [0.0, 10.18, 8.79], [4.87, 6.81, 8.83], [2.43, 10.5, 8.83], [2.44, 8.52, 10.36], [2.44, 11.99, 10.66], [0.0, 6.91, 12.25], [4.87, 10.29, 12.26], [2.44, 6.9, 12.26], [2.44, 12.07, 13.96], [2.44, 8.62, 13.96], [0.0, 10.35, 15.68], [0.0, 6.9, 15.68], [2.44, 10.35, 15.68], [2.44, 8.62, 17.4], [2.44, 12.07, 17.4], [0.0, 6.9, 19.13], [0.0, 10.35, 19.13], [2.44, 6.9, 19.13], [2.44, 12.07, 20.85], [2.44, 8.62, 20.85], [0.0, 10.35, 22.58], [0.0, 6.9, 22.58], [2.44, 10.35, 22.58], [2.44, 8.62, 24.3], [2.44, 12.07, 24.3], [4.86, 6.89, 25.97], [4.86, 10.35, 25.97], [2.42, 6.89, 25.91], [2.42, 11.98, 27.66], [2.38, 8.51, 27.85], [4.78, 10.11, 29.52], [4.84, 6.76, 29.14], [2.37, 10.43, 29.35], [2.2, 12.02, 30.96], [1.06, 4.41, 48.53], [1.24, 2.82, 48.29], [2.51, 5.06, 48.29], [2.71, 2.06, 48.46], [0.27, 2.1, 47.09], [0.25, 4.97, 47.15], [3.54, 2.67, 47.08], [3.48, 4.4, 47.05], [2.75, 2.1, 45.63], [2.7, 4.97, 45.6], [1.09, 2.68, 45.57], [1.07, 4.41, 45.59], [3.52, 4.41, 44.18], [3.52, 2.67, 44.17], [0.26, 4.97, 44.17], [0.3, 2.1, 44.15], [1.06, 4.4, 42.74], [1.1, 2.67, 42.72], [2.72, 4.97, 42.72], [2.72, 2.11, 42.7], [0.29, 2.12, 41.29], [0.28, 4.97, 41.28], [3.54, 2.67, 41.27], [3.49, 4.4, 41.26], [2.74, 2.1, 39.84], [2.7, 4.97, 39.83], [1.08, 2.67, 39.83], [1.08, 4.42, 39.81], [3.52, 4.42, 38.4], [3.52, 2.67, 38.38], [0.26, 4.97, 38.38], [0.3, 2.1, 38.36], [1.06, 4.39, 36.95], [1.09, 2.66, 36.93], [2.71, 4.96, 36.97], [2.71, 2.11, 36.92], [0.27, 2.11, 35.48], [0.27, 4.97, 35.56], [3.52, 2.65, 35.5], [3.49, 4.39, 35.5], [2.72, 2.1, 34.04], [2.68, 4.97, 34.09], [1.06, 2.64, 33.94], [1.08, 4.38, 34.04], [3.5, 4.41, 32.66], [3.67, 2.77, 32.85], [0.15, 5.1, 32.81], [0.22, 2.17, 32.49], [1.06, 13.61, 48.53], [1.24, 12.01, 48.29], [2.51, 0.47, 48.29], [2.71, 11.25, 48.46], [0.27, 11.29, 47.09], [0.25, 0.37, 47.15], [3.54, 11.86, 47.08], [3.48, 13.59, 47.05], [2.75, 11.3, 45.63], [2.7, 0.37, 45.6], [1.09, 11.88, 45.57], [1.07, 13.61, 45.59], [3.52, 13.61, 44.18], [3.52, 11.87, 44.17], [0.26, 0.37, 44.17], [0.3, 11.3, 44.15], [1.06, 13.6, 42.74], [1.1, 11.87, 42.72], [2.72, 0.38, 42.72], [2.72, 11.31, 42.7], [0.29, 11.31, 41.29], [0.28, 0.38, 41.28], [3.54, 11.87, 41.27], [3.49, 13.6, 41.26], [2.74, 11.3, 39.84], [2.7, 0.37, 39.83], [1.08, 11.87, 39.83], [1.08, 13.61, 39.81], [3.52, 13.61, 38.4], [3.52, 11.87, 38.38], [0.26, 0.37, 38.38], [0.3, 11.3, 38.36], [1.05, 13.6, 36.93], [1.11, 11.88, 36.95], [2.71, 0.38, 36.94], [2.73, 11.31, 36.93], [0.31, 11.33, 35.49], [0.25, 0.39, 35.45], [3.55, 11.89, 35.54], [3.47, 13.61, 35.45], [2.81, 11.29, 34.06], [2.69, 0.37, 33.98], [1.17, 11.91, 33.99], [1.07, 13.62, 33.85], [3.52, 13.5, 32.63], [3.91, 12.0, 33.02], [0.17, 0.49, 32.39], [0.39, 11.26, 32.5], [1.06, 9.01, 48.53], [1.24, 7.42, 48.29], [2.51, 9.66, 48.29], [2.71, 6.66, 48.46], [0.27, 6.7, 47.09], [0.25, 9.56, 47.15], [3.54, 7.26, 47.08], [3.48, 8.99, 47.05], [2.75, 6.7, 45.63], [2.7, 9.56, 45.6], [1.09, 7.28, 45.57], [1.07, 9.01, 45.59], [3.52, 9.01, 44.18], [3.52, 7.27, 44.17], [0.26, 9.56, 44.17], [0.3, 6.7, 44.15], [1.06, 9.0, 42.74], [1.1, 7.27, 42.72], [2.72, 9.57, 42.72], [2.72, 6.71, 42.7], [0.29, 6.71, 41.29], [0.28, 9.57, 41.28], [3.54, 7.27, 41.27], [3.49, 9.0, 41.26], [2.74, 6.7, 39.84], [2.7, 9.56, 39.83], [1.08, 7.27, 39.83], [1.08, 9.02, 39.81], [3.52, 9.01, 38.4], [3.52, 7.27, 38.38], [0.26, 9.56, 38.38], [0.3, 6.7, 38.36], [1.08, 9.0, 36.96], [1.11, 7.26, 36.96], [2.72, 9.58, 36.97], [2.73, 6.71, 36.94], [0.3, 6.71, 35.53], [0.29, 9.59, 35.57], [3.56, 7.26, 35.55], [3.53, 9.0, 35.5], [2.77, 6.7, 34.09], [2.74, 9.56, 34.08], [1.13, 7.25, 34.05], [1.13, 8.99, 34.06], [3.56, 8.97, 32.68], [3.79, 7.39, 32.93], [0.17, 9.67, 32.87], [0.34, 6.72, 32.66]], "relaxed_positions_A": [[2.44, 5.34, 7.47], [0.0, 3.28, 8.79], [4.87, 13.71, 8.83], [2.43, 3.6, 8.83], [2.44, 1.62, 10.36], [2.44, 5.09, 10.66], [0.0, 0.01, 12.25], [4.87, 3.4, 12.26], [2.44, 0.01, 12.26], [2.44, 5.17, 13.96], [2.44, 1.72, 13.96], [0.0, 3.45, 15.68], [0.0, 0.0, 15.68], [2.44, 3.45, 15.68], [2.44, 1.72, 17.4], [2.44, 5.17, 17.4], [0.0, 0.0, 19.13], [0.0, 3.45, 19.13], [2.44, 0.0, 19.13], [2.44, 5.17, 20.85], [2.44, 1.72, 20.85], [0.0, 3.45, 22.58], [0.0, 0.0, 22.58], [2.44, 3.45, 22.58], [2.44, 1.72, 24.3], [2.44, 5.17, 24.3], [0.02, 0.06, 26.03], [4.88, 3.4, 25.98], [2.46, -0.0, 26.04], [2.44, 5.04, 27.62], [2.49, 1.71, 27.99], [0.12, 3.16, 30.06], [0.05, 13.7, 29.54], [2.46, 3.57, 29.42], [2.47, 5.43, 30.76], [2.44, 12.23, 7.47], [0.0, 10.18, 8.79], [4.87, 6.81, 8.83], [2.43, 10.5, 8.83], [2.44, 8.52, 10.36], [2.44, 11.99, 10.66], [0.0, 6.91, 12.25], [4.87, 10.29, 12.26], [2.44, 6.9, 12.26], [2.44, 12.07, 13.96], [2.44, 8.62, 13.96], [0.0, 10.35, 15.68], [0.0, 6.9, 15.68], [2.44, 10.35, 15.68], [2.44, 8.62, 17.4], [2.44, 12.07, 17.4], [0.0, 6.9, 19.13], [0.0, 10.35, 19.13], [2.44, 6.9, 19.13], [2.44, 12.07, 20.85], [2.44, 8.62, 20.85], [0.0, 10.35, 22.58], [0.0, 6.9, 22.58], [2.44, 10.35, 22.58], [2.44, 8.62, 24.3], [2.44, 12.07, 24.3], [4.87, 6.88, 25.97], [4.86, 10.34, 26.01], [2.42, 6.89, 25.93], [2.4, 12.0, 27.67], [2.39, 8.52, 27.85], [4.77, 10.16, 29.52], [4.87, 6.8, 29.2], [2.36, 10.43, 29.35], [2.2, 12.02, 30.97], [1.05, 4.4, 48.58], [1.23, 2.81, 48.35], [2.51, 5.05, 48.34], [2.7, 2.05, 48.51], [0.26, 2.09, 47.14], [0.24, 4.96, 47.2], [3.53, 2.66, 47.13], [3.47, 4.39, 47.1], [2.74, 2.09, 45.68], [2.69, 4.96, 45.65], [1.08, 2.67, 45.63], [1.06, 4.4, 45.65], [3.51, 4.4, 44.23], [3.51, 2.66, 44.23], [0.26, 4.96, 44.22], [0.29, 2.09, 44.21], [1.05, 4.39, 42.79], [1.09, 2.66, 42.78], [2.71, 4.96, 42.77], [2.72, 2.1, 42.76], [0.28, 2.11, 41.35], [0.27, 4.96, 41.33], [3.53, 2.66, 41.33], [3.49, 4.39, 41.31], [2.73, 2.09, 39.9], [2.69, 4.96, 39.88], [1.07, 2.66, 39.88], [1.07, 4.41, 39.86], [3.51, 4.41, 38.45], [3.51, 2.66, 38.43], [0.26, 4.96, 38.43], [0.29, 2.09, 38.41], [1.05, 4.39, 37.0], [1.07, 2.65, 36.96], [2.7, 4.95, 36.99], [2.71, 2.1, 36.96], [0.26, 2.1, 35.53], [0.26, 4.95, 35.54], [3.51, 2.65, 35.53], [3.48, 4.38, 35.54], [2.71, 2.09, 34.07], [2.68, 4.96, 34.11], [1.05, 2.67, 33.96], [1.06, 4.4, 34.07], [3.49, 4.41, 32.7], [3.64, 2.79, 32.86], [0.22, 5.06, 32.67], [0.21, 2.16, 32.53], [1.05, 13.6, 48.58], [1.23, 12.0, 48.35], [2.51, 0.46, 48.34], [2.7, 11.24, 48.51], [0.26, 11.28, 47.14], [0.24, 0.36, 47.2], [3.53, 11.85, 47.13], [3.47, 13.58, 47.1], [2.74, 11.29, 45.68], [2.69, 0.36, 45.65], [1.08, 11.86, 45.63], [1.06, 13.6, 45.65], [3.51, 13.6, 44.23], [3.51, 11.86, 44.23], [0.26, 0.36, 44.22], [0.29, 11.29, 44.21], [1.05, 13.59, 42.79], [1.09, 11.86, 42.78], [2.71, 0.37, 42.77], [2.72, 11.3, 42.76], [0.28, 11.3, 41.35], [0.27, 0.37, 41.33], [3.53, 11.86, 41.33], [3.49, 13.59, 41.31], [2.73, 11.29, 39.9], [2.69, 0.36, 39.88], [1.07, 11.86, 39.88], [1.07, 13.6, 39.86], [3.51, 13.6, 38.45], [3.51, 11.86, 38.43], [0.26, 0.36, 38.43], [0.29, 11.29, 38.41], [1.04, 13.59, 36.98], [1.09, 11.87, 36.98], [2.7, 0.38, 36.97], [2.72, 11.31, 36.98], [0.3, 11.32, 35.54], [0.25, 0.38, 35.47], [3.54, 11.88, 35.57], [3.46, 13.6, 35.49], [2.8, 11.28, 34.11], [2.68, 0.35, 34.0], [1.16, 11.88, 33.99], [1.05, 13.6, 33.89], [3.52, 13.48, 32.66], [3.9, 11.96, 33.03], [0.16, 0.48, 32.43], [0.38, 11.21, 32.53], [1.05, 9.0, 48.58], [1.23, 7.41, 48.35], [2.51, 9.65, 48.34], [2.7, 6.65, 48.51], [0.26, 6.69, 47.14], [0.24, 9.55, 47.2], [3.53, 7.25, 47.13], [3.47, 8.98, 47.1], [2.74, 6.69, 45.68], [2.69, 9.55, 45.65], [1.08, 7.27, 45.63], [1.06, 9.0, 45.65], [3.51, 9.0, 44.23], [3.51, 7.26, 44.23], [0.26, 9.55, 44.22], [0.29, 6.69, 44.21], [1.05, 8.99, 42.79], [1.09, 7.26, 42.78], [2.71, 9.56, 42.77], [2.72, 6.7, 42.76], [0.28, 6.7, 41.35], [0.27, 9.56, 41.33], [3.53, 7.26, 41.33], [3.49, 8.99, 41.31], [2.73, 6.69, 39.9], [2.69, 9.55, 39.88], [1.07, 7.26, 39.88], [1.07, 9.01, 39.86], [3.51, 9.0, 38.45], [3.51, 7.26, 38.43], [0.26, 9.55, 38.43], [0.29, 6.69, 38.41], [1.07, 8.99, 37.01], [1.1, 7.25, 37.0], [2.72, 9.56, 37.0], [2.72, 6.7, 36.99], [0.29, 6.7, 35.59], [0.28, 9.57, 35.59], [3.55, 7.25, 35.58], [3.51, 8.99, 35.56], [2.74, 6.7, 34.15], [2.73, 9.54, 34.11], [1.1, 7.24, 34.09], [1.11, 8.99, 34.12], [3.54, 8.95, 32.72], [3.75, 7.36, 32.96], [0.19, 9.59, 32.84], [0.3, 6.73, 32.74]], "largest_force_eV_per_A": 0.055}, "notes_on_the_results": {"warnings": ["Ca₃BiN's bare levels, and so the dipole, are those of its partly filled plane, and may be far from a real surface's. So may the line-up, where the crystals hardly bond.", "The joined cell has next to no gap in r²SCAN, so the offsets depend on how the states there are filled.", "The comparison with measurements had no search of the whole zone, and took every spin–orbit shift from r²SCAN, so it doesn't test how the edges of Ca₃BiN are found here."]}, "run_times": ["structure search with the learned potential PET-MAD and D3 (214 atoms): 716 s on 16 vCPUs (AMD EPYC).", "r²SCAN+rVV10 potentials and edges of a bulk crystal in our DFT code, 2 runs (5 to 16 atoms): 5 to 6 s each on 16 vCPUs (AMD EPYC).", "HSE06 band edges of a bulk crystal in our DFT code, 2 runs (5 to 16 atoms): 7 s each on 16 vCPUs (AMD EPYC).", "r²SCAN+rVV10 relaxation of a slab in our DFT code, 5 runs (70 to 214 atoms): 76 to 2,074 s each on 16 vCPUs (AMD EPYC).", "r²SCAN+rVV10 single point of a slab in our DFT code, 5 runs (70 to 214 atoms): 40 to 375 s each on 16 vCPUs (AMD EPYC, Intel Xeon).", "HSE06 band edges of Ca₃BiN, at listed points and over the zone, in our DFT code (5 atoms): 8 s on 16 vCPUs (AMD EPYC).", "HSE06 band edges of Ca₃BiN over the zone, without and with spin–orbit coupling, each started from r²SCAN, in our DFT code (5 atoms): 58 s on 16 vCPUs (Intel Xeon).", "HSE06 band edges of BeSiN₂, at listed points and over the zone, in our DFT code (16 atoms): 13 s on 16 vCPUs (AMD EPYC)."]}